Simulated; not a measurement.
{"reaction": "HfI4 + PH3 → Hf(PH2)I3 + HI", "what": "Protolysis in the gas: the PH2 of PH3 takes the place of I on Hf, and that leaves with its H.", "about": "One reaction of two uncharged molecules in the gas. The first is a precursor for atomic layer or chemical vapour deposition, a fragment of one or the product of its earlier exchanges, and the other a co-reactant, etchant, by-product or radical that it may meet. Such reactions run where doses overlap, and are only analogues of those on a surface. The reaction was listed by rule, so the same pair may react faster in another way, and its molecules may never have been made. Each is taken as a monomer, though some, such as BH3 and many of Al's, dimerise. Formulas show which atoms are joined, and no multiple bonds.", "method": {"program": "PySCF 2.15.1, in Gaussian basis sets with density fitting. Elements beyond Kr have scalar-relativistic core potentials, and lighter ones no relativity.", "search": "The learned potential OrbMol-v2 searched each molecule's shapes, conformers and spins. It sought the path from random guesses with the bonds half made, and by drawing the free molecules together, and followed each saddle down on both sides. Isomers of one complex are taken to interconvert freely.", "structures": "The lowest few forms of each molecule and the lowest path's saddles were relaxed in ωB97X-D3(BJ), in def2-TZVP with def2-SVP on C and H. So were that path's intermediates, and the reactants' complex and the deepest one where the potential binds them by over 34 kJ/mol, in one whole spin. That functional also gave the harmonic vibrations (by finite differences), the dipoles, the Mayer bond orders and the Hirshfeld charges, whose free atoms are spherical, spin-restricted Hartree–Fock ones.", "energies": "Single points on those structures in def2-TZVPD, with no counterpoise correction. ωB97M-V is the main method, and each molecule has the spin that is lowest in it. Open shells are unrestricted, and so is a singlet saddle, pair's complex or molecule with a partly filled d shell, where ωB97X-D3(BJ) finds that lower. Those states were tested for stability only in that functional, from which the others start. The d⁰ molecules of Cr, Ru and Os were tested too, unless a doubt says otherwise, but are taken as open shells only where all four functionals prefer that by 8 kJ/mol or more, since exact exchange favours it. Other singlet molecules are restricted and untested. r²SCAN has no exact exchange, and usually puts barriers too low. Spin–orbit coupling is left out, but for the levels of free O, OH and halogen atoms, which are from separate first-order PBE0 runs in our DFT code.", "CCSD(T)": "On restricted Hartree–Fock orbitals with a frozen core, in def2-TZVPP, plus MP2's change on going to def2-QZVPP. It isn't extrapolated to a complete basis. Transition metals' outer s and p shells, and the d shells of Ga to Br and In to I, are correlated in these valence bases with no counterpoise correction, which overbinds their saddles and complexes (by up to 26 kJ/mol, or 39%, in a few tests in MP2).", "thermal_terms": "Ideal gases at 1 bar, of rigid rotors with unscaled harmonic vibrations, each in one conformer. The entropy of modes under about 100 cm⁻¹ is damped by Grimme's formula. All the methods share these terms.", "rates": "Transition-state theory from the free reactants over each saddle, with Eckart's tunnelling. That is in series with their meeting, as hard spheres 5 Å across, and with the products' parting, by detailed balance with such a meeting (or for a single product, with its falling apart at kT/h). They're forward rates, in the limit of high pressure, with any complex in a steady state. An error of 10 kJ/mol changes one eightfold at 300 °C. The shared entropies' error can be tenfold too, and isn't in the spread."}, "known_errors": ["Against measurements on small molecules, ωB97M-V missed three of our five marks. Its reaction enthalpies are off by 7 kJ/mol on average (8%) in 27 cases with no transition metal, which passed, and by 20 (24%) in 14 with one, which missed. Its 16 rates of abstraction are off threefold on average, which passed. Its 12 other rates are off twentyfold, and their changes between like cases by 106%, which missed. The worst are its only two of transition metals: Ti(NMe2)4 with NH3 is ten million times too slow, for no known reason, and Fe(CO)4 with H2, which changes spin, 20,000 times too fast. Its 20 activation energies are off by 7 kJ/mol (42%), which missed. In that order CCSD(T), which lacks that Ti case, is off by 6%, 16%, elevenfold, eightfold and 21%. Four more cases have no calculated rate. Nearly all the rates are of silanes and germanes, and none is of Mo, W, Ru, Rh or Ir, nor of an exchange between centres, a silylation, an addition to an oxo or a transfer of O.", "In 47 random cases with a rate, most of them small, a separate search from other random starts gave one over ten times higher in 1 (2%), by 300,000 times, and over ten times lower in 2.", "DFT refines only the potential's lowest saddle for a stage, unless that fails. "], "molecules": {"HfI4": {"spin": "singlet", "reacting_bonds": ["Hf–I 2.64 Å, order 1.26"], "charges_e": ["Hf +0.39"], "dipole_D": 0.0, "symmetry_number": 12}, "PH3": {"spin": "singlet", "reacting_bonds": ["H–P 1.42 Å, order 0.98"], "dipole_D": 0.72, "symmetry_number": 3}, "Hf(PH2)I3": {"spin": "singlet", "reacting_bonds": ["Hf–P 2.52 Å, order 1.15"], "charges_e": ["Hf +0.42"], "dipole_D": 0.4, "symmetry_number": 1}, "HI": {"spin": "singlet", "reacting_bonds": ["H–I 1.61 Å, order 0.99"], "dipole_D": 0.51, "symmetry_number": 1}}, "reaction_enthalpy_at_298_K_kJ_mol": {"ωB97M-V": 127.6, "PW6B95-D3(BJ)": 131.4, "PBE0-D3(BJ)": 126.1, "r²SCAN-D4": 127.5, "CCSD(T)": 133.5, "range": "7.4 kJ/mol, 6% of their mean size", "signs": "agree"}, "of_which_zero_point_kJ_mol": -8.4, "reaction_entropy_at_298_K_J_mol_K": 28.9, "ωB97M-V_reaction_free_energy_at_1_bar_kJ_mol": {"100 °C": 116.7, "200 °C": 113.2, "300 °C": 109.5, "400 °C": 105.6}, "paths": [{"whole_spin": "singlet", "tries": 192, "path": "The lowest found. A lower one may exist.", "stages": [{"saddle_between": "the reactants' complex and the products' complex, by descents in DFT", "imaginary_mode_cm-1": "501i", "enthalpy_over_the_free_reactants_at_298_K_kJ_mol": {"ωB97M-V": 141.3, "PW6B95-D3(BJ)": 129.3, "PBE0-D3(BJ)": 118.5, "r²SCAN-D4": 127.6, "CCSD(T)": 137.6, "range": "22.8 kJ/mol, 17% of their mean size", "signs": "agree"}, "of_which_zero_point_kJ_mol": -3.9, "entropy_at_298_K_J_mol_K": -131.4, "parting": ["Hf–I 2.99 Å, order 0.48", "H–P 1.98 Å, order 0.23"], "forming": ["Hf–P 2.62 Å, order 0.89", "H–I 1.71 Å, order 0.72"], "other_bonds_between_the_two": ["I–P 3.21 Å, order 0.13"], "charge_on_the_first_reactants_atoms_e": 0.05, "structure_Å": "Hf 0.00 0.00 0.00; I 2.38 -1.10 0.49; I -0.10 0.53 2.95; I 0.13 0.45 -2.61; I -2.06 -1.66 0.21; P -0.67 2.49 0.48; H -0.93 1.90 2.34; H 0.62 2.95 0.84; H -0.81 3.23 -0.72"}], "lowest_complexes_found": [{"what": "the reactants' complex", "enthalpy_over_the_free_reactants_at_298_K_kJ_mol": {"ωB97M-V": -44.7, "PW6B95-D3(BJ)": -50.3, "PBE0-D3(BJ)": -55.7, "r²SCAN-D4": -42.9, "range": "12.8 kJ/mol, 26% of their mean size", "signs": "agree"}, "entropy_at_298_K_J_mol_K": -142.9, "parting": ["Hf–I 2.68 Å, order 1.12", "H–P 1.41 Å, order 0.95"], "forming": ["Hf–P 2.74 Å, order 0.51", "H–I 3.67 Å, order 0.00"], "charge_on_the_first_reactants_atoms_e": -0.18}]}], "rates": {"°C": [100, 200, 300, 400], "log10_rate_constant_cm3_per_molecule_and_s": {"ωB97M-V": [-33.0, -28.7, -25.8, -23.8], "PW6B95-D3(BJ)": [-31.4, -27.4, -24.7, -22.8], "PBE0-D3(BJ)": [-29.9, -26.2, -23.8, -22.0], "r²SCAN-D4": [-31.1, -27.2, -24.6, -22.7], "CCSD(T)": [-32.5, -28.3, -25.5, -23.5], "range": [3.1, 2.5, 2.0, 1.8]}, "ωB97M-V_log10_chance_per_collision": [-23.6, -19.3, -16.5, -14.5], "ωB97M-V_limited_at_300_°C_by": "a saddle", "ωB97M-V_tunnelling_factor_at_the_highest_saddle": [1.2, 1.1, 1.1, 1.1]}, "run_times": ["search over shapes, conformers and spins, with the learned potential OrbMol-v2, 4 runs (2 to 7 atoms): 7 to 20 s each on 4 vCPUs (AMD EPYC, Intel Xeon).", "ωB97X-D3(BJ) relaxations and vibrations, and single points in four functionals, in PySCF, 2 runs (5 to 7 atoms): 308 to 642 s each on 8 vCPUs (AMD EPYC, Intel Xeon).", "ωB97X-D3(BJ) relaxations and vibrations, and single points in four functionals, in PySCF, 2 runs (2 to 4 atoms): 11 to 21 s each on 4 vCPUs (AMD EPYC).", "search for a reaction's path, with the learned potential OrbMol-v2, 2 runs (9 atoms): 183 to 213 s each on 16 vCPUs (AMD EPYC, Intel Xeon).", "ωB97X-D3(BJ) saddle search and vibrations, and single points in four functionals, in PySCF (9 atoms): 5,593 s on 8 vCPUs (AMD EPYC).", "ωB97X-D3(BJ) relaxation of a complex, its vibrations, and single points in four functionals, in PySCF (9 atoms): 2,265 s on 8 vCPUs (AMD EPYC).", "CCSD(T) in a triple-zeta basis, and MP2 in that and a quadruple-zeta one, in PySCF (9 atoms): 4,250 s on 32 vCPUs (AMD EPYC).", "CCSD(T) in a triple-zeta basis, and MP2 in that and a quadruple-zeta one, in PySCF, 2 runs (5 to 7 atoms): 1,367 to 2,782 s each on 16 vCPUs (AMD EPYC).", "CCSD(T) in a triple-zeta basis, and MP2 in that and a quadruple-zeta one, in PySCF, 2 runs (2 to 4 atoms): 5 to 7 s each on 4 vCPUs (AMD EPYC)."]}